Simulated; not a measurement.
{"property": "how strain changes a point defect's energies", "host": "monoclinic HfO2", "formula": "HfO2", "defect": "Mg on a site of Hf", "symbol": "Mg_Hf", "method": "Plane-wave PAW DFT, in a supercell of 144 sites with one k-point away from Γ, Gaussian smearing of 0.01 eV and no symmetry, at 0 K and without vibrations, dispersion or spin–orbit coupling. Each charge starts from its own lowest site, structure and spin, which a search of many sites, rebonded shapes and random moves had found in r²SCAN and HSE06, without strain and with an older build. HSE06 relaxed the atoms to 0.005 eV/Å without strain, and to 0.01 at each strain of the series. DD-r²SCAN and r²SCAN each moved the atoms again, without strain. Each method has its own lattice and elastic constants, and its cutoff's middle is 510 eV in HSE06, 570 eV in DD-r²SCAN and 570 eV in r²SCAN. DD-r²SCAN is a dielectric-dependent global hybrid on r²SCAN, whose 22.0% of exact exchange is the inverse of r²SCAN's optical permittivity. Each relaxed cell was searched for lower electronic states. A strained one starts from the unstrained structure and magnetic order, so another form may come lower under strain. Dipoles come from the stress less the perfect supercell's, averaged over the defect's own symmetry. Charged formation energies have Kumagai and Oba's correction, with r²SCAN's static permittivity and its slope in the strain. Their dipoles take the band edge's own slope, in place of the program's estimated offset.", "known_error": "Against measurements, and as a share of their mean size, HSE06 missed the volumes of 12 dopants in Si, Ge, GaAs and diamond by 20% on average, the pressure shifts of 16 levels in Si, Ge, GaAs and InP by 19%, and the traceless dipoles of 6 defects in Si and diamond by 26%, with every clear sign right. Most of those levels' shifts are largely the band's own. No other host was checked, and so no oxide or nitride.", "definitions": "Strain and stress are positive in tension. The conventional cell's a lies along x and its b in the plane of x and y, and tensors are listed as xx, yy, zz, yz, xz and xy. The elastic dipole is minus the formation energy's slope in the strain, with the atoms' chemical potentials fixed. The relaxation volume is that energy's slope in the pressure, where 1 Å³ is 6.24 meV/GPa. It's the crystal's change of volume at a fixed number of sites. An atom's listed neighbours are only its nearest, and may leave out bonds that are over about a tenth longer. A charged defect's values depend on where its electrons go, and have the Fermi level tied to the valence band's top unless they name the conduction band. Where a strain splits either edge, dipoles and slopes take its mean, while the series takes the highest valence state and the lowest conduction one. Under biaxial strain the crystal is a film on the named plane with a free face, and under uniaxial stress a bar along the named direction with free sides, both by linear elasticity. The values hold only for the printed form and its copies under the host's symmetry. Any form on an unlike site or along an unlike bond wasn't strained, though it can lie close in energy and have slopes of the other sign.", "notes": ["By the search it can also take the charge +1 and +2, at which it wasn't strained."], "host_crystal": {"space_group": "P2_1/c", "a_b_c_Å": {"HSE06": [5.127, 5.174, 5.302], "DD-r²SCAN": [5.102, 5.164, 5.274], "r²SCAN": [5.113, 5.182, 5.295]}, "β_in_HSE06_degrees": 99.6, "volume_per_atom_Å3": {"HSE06": 11.56, "DD-r²SCAN": 11.42, "r²SCAN": 11.53}, "bulk_modulus_GPa": {"HSE06": 209, "DD-r²SCAN": 202, "r²SCAN": 195}, "elastic_constants_in_HSE06_GPa": {"C11": 358, "C12": 180, "C13": 107, "C15": 45, "C22": 421, "C23": 174, "C25": -9, "C33": 305, "C35": 2, "C44": 97, "C46": -11, "C55": 101, "C66": 141}, "band_gap_eV": {"HSE06": 5.72, "DD-r²SCAN": 6.59, "r²SCAN": 4.59}, "gap_under_pressure_meV_per_GPa": {"HSE06": 0.4, "DD-r²SCAN": 7.8, "r²SCAN": 5.4}, "dipole_to_add_per_unit_charge_for_the_conduction_band_in_HSE06_eV": [0.9, 1.7, -2.1, 0.0, -2.7, 0.0]}, "states": [{"charge": 0, "net_spin_μB": 0, "structure_in_HSE06": {"point_group_within_0.1_Å": "1", "in_words": "One Mg has 4 O at 2.03 to 2.12 Å and 3 O at 2.27 to 2.35 Å, and lies 0.24 Å from a site of Hf, which in the perfect crystal has 7 neighbours at a mean 2.15 Å. The host's other largest moves are O by 0.84 Å and O by 0.62 Å.", "nearest_atoms_Å": ["Mg 0.00 0.00 0.00", "O -0.64 -1.28 -1.44", "O 1.79 -0.93 0.36", "O 1.19 1.68 0.12", "O -1.07 -1.34 1.23", "O 1.11 1.28 1.52", "O -1.50 1.36 1.06", "O -0.98 1.33 -1.67"]}, "Bader_charges_and_volumes_in_HSE06": "Mg +1.77 e and 4.9 Å³; the perfect host's Hf +2.77 e and 9.8 Å³; the perfect host's O -1.39 e and 12.5 Å³", "elastic_dipole_eV": {"HSE06": [2.9, -4.4, -1.3, 1.0, 3.8, -1.8], "DD-r²SCAN": [3.7, -4.9, 0.2, 1.2, 3.3, -1.9], "r²SCAN": [3.7, -4.2, 0.0, 1.1, 3.3, -1.9]}, "relaxation_volume_Å3": {"HSE06": -0.5, "DD-r²SCAN": 0.5, "r²SCAN": 0.4}, "slopes_of_the_formation_energy": {"meV_per_%_of_biaxial_strain": {"(0 0 1)": {"HSE06": 17, "DD-r²SCAN": 24, "r²SCAN": 15}}, "meV_per_%_of_strain_under_uniaxial_stress": {"[1 0 0]": {"HSE06": -29, "DD-r²SCAN": -40, "r²SCAN": -37}}}}, {"charge": -2, "net_spin_μB": 0, "structure_in_HSE06": {"point_group_within_0.1_Å": "1", "in_words": "One Mg has 6 O at 2.02 to 2.28 Å, and lies on a site of Hf, which in the perfect crystal has 7 neighbours at a mean 2.15 Å.", "nearest_atoms_Å": ["Mg 0.00 0.00 0.00", "O -1.70 -1.06 -0.26", "O -1.09 1.57 0.80", "O -0.69 0.73 -1.89", "O 0.75 -1.42 1.51", "O 1.21 -1.54 -1.16", "O 1.70 1.19 -0.96"]}, "Bader_charges_and_volumes_in_HSE06": "Mg +1.77 e and 4.9 Å³", "elastic_dipole_eV": {"HSE06": [7.3, -1.9, -1.4, 0.0, -0.1, 0.3], "DD-r²SCAN": [8.3, -2.6, 0.9, 0.0, -0.5, 0.4], "r²SCAN": [7.8, -2.5, 0.4, -0.1, -0.3, 0.3]}, "relaxation_volume_Å3": {"HSE06": 1.6, "DD-r²SCAN": 3.2, "r²SCAN": 2.8}, "relaxation_volume_with_the_Fermi_level_at_the_conduction_band_Å3": {"HSE06": 1.4, "DD-r²SCAN": 0.7, "r²SCAN": 1.0}, "slopes_of_the_formation_energy": {"meV_per_%_of_biaxial_strain": {"(0 0 1)": {"HSE06": -68, "DD-r²SCAN": -49, "r²SCAN": -50}}, "meV_per_%_of_strain_under_uniaxial_stress": {"[1 0 0]": {"HSE06": -82, "DD-r²SCAN": -96, "r²SCAN": -89}}}}], "levels": [{"transition": "(0/-2)", "above_the_valence_band_eV": {"HSE06": 1.33, "DD-r²SCAN": 1.69, "r²SCAN": 0.48}, "growth_of_its_distance_from_the_valence_band_meV_per_GPa": {"HSE06": 7, "DD-r²SCAN": 8, "r²SCAN": 7}, "growth_of_its_distance_from_the_conduction_band_meV_per_GPa": {"HSE06": -6, "DD-r²SCAN": -1, "r²SCAN": -2}}], "agreement_of_the_methods": "Each of the defect's volumes and slopes has 3 methods. Of the 8 that aren't close to zero, they agree on every sign, and their range is a median 32% of the largest size. They agree on the order of the charges' volumes.", "series_in_HSE06": {"hydrostatic_pressure": {"volume_change_%": [-1.5, 0.0, 1.5], "pressure_GPa": [3.05, 0.0, -3.16], "band_gap_eV": [5.732, 5.718, 5.723], "charge_0": {"change_in_formation_energy_meV": [2, 0, 17], "mean_distance_from_Mg_to_its_5_nearest_O_Å": [2.096, 2.107, 2.116]}, "charge_-2": {"change_in_formation_energy_meV": [49, 0, -23], "mean_distance_from_Mg_to_its_4_nearest_O_Å": [2.101, 2.108, 2.117]}, "(0/-2)_above_the_valence_band_eV": [1.354, 1.33, 1.31]}, "biaxial_strain_on_(0 0 1)": {"strain_%": [-2.0, -1.0, 0.0, 1.0, 2.0], "stress_GPa": [-8.91, -4.41, 0.0, 4.24, 8.28], "volume_change_per_unit_strain": 1.08, "band_gap_eV": [5.882, 5.782, 5.718, 5.67, 5.63], "rise_of_the_valence_top_beyond_its_mean_slope_meV": [-37, -8, 0, -7, -28], "charge_0": {"change_in_formation_energy_meV": [-78, -28, 0, 5, -12], "mean_distance_from_Mg_to_its_5_nearest_O_Å": [2.088, 2.097, 2.107, 2.117, 2.129]}, "charge_-2": {"change_in_formation_energy_meV": [162, 72, 0, -64, -124], "mean_distance_from_Mg_to_its_4_nearest_O_Å": [2.079, 2.093, 2.108, 2.122, 2.135]}, "(0/-2)_above_the_valence_band_eV": [1.451, 1.381, 1.33, 1.296, 1.275]}, "uniaxial_stress_along_[1 0 0]": {"strain_%": [-1.0, 0.0, 1.0], "stress_GPa": [-2.48, 0.0, 2.59], "volume_change_per_unit_strain": 0.49, "band_gap_eV": [5.737, 5.718, 5.7], "charge_0": {"change_in_formation_energy_meV": [30, 0, -28], "mean_distance_from_Mg_to_its_5_nearest_O_Å": [2.107, 2.107, 2.107]}, "charge_-2": {"change_in_formation_energy_meV": [85, 0, -84], "mean_distance_from_Mg_to_its_4_nearest_O_Å": [2.108, 2.108, 2.108]}, "(0/-2)_above_the_valence_band_eV": [1.358, 1.33, 1.303]}}, "run_times": ["HSE06 relaxation and search for lower states of the perfect supercell, in the DFT code (144 atoms): 42 s on one H200.", "HSE06 relaxation and search for lower states, in the DFT code (144 atoms): 42 s on one H100.", "HSE06 relaxations and searches for lower states under strain of the perfect supercell, in the DFT code, 2 runs (144 atoms): 76 to 92 s each on one H200.", "HSE06 relaxations and searches for lower states under strain of the perfect supercell, in the DFT code (144 atoms): 138 s on one H100.", "HSE06 relaxations and searches for lower states under strain, in the DFT code, 2 runs (144 atoms): 264 to 303 s each on one H100.", "HSE06 relaxation and search for lower states, in the DFT code (144 atoms): 38 s on one H200.", "DD-r²SCAN relaxation and search for lower states of the perfect supercell, in the DFT code (144 atoms): 56 s on one H200.", "DD-r²SCAN relaxation and search for lower states, in the DFT code, 2 runs (144 atoms): 64 to 68 s each on one H200.", "r²SCAN relaxation and search for lower states of the perfect supercell, in the DFT code (144 atoms): 178 s on 16 vCPUs (AMD EPYC).", "r²SCAN relaxation and search for lower states, in the DFT code, 2 runs (144 atoms): 205 to 227 s each on 16 vCPUs (AMD EPYC)."]}